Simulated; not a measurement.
{"series": "Adsorption of NHx on a free monolayer of h-BN", "what_changes": "the number of H", "about": "These values are gathered from the members' own records, and the series may have further members that aren't given here. A pair of members is compared in the methods that have both. The methods disagree on it if two put it in opposite orders, each by more than any stated margin, and it's otherwise too close to tell if one is within that margin. Signs are counted likewise. A percentage is null where the mean size is within the margin. Agreement between methods doesn't show that they're right.", "quantities": [{"quantity": "adsorption energy, in eV", "methods_and_checks": ["Plane-wave PAW DFT, with one adsorbate in a periodic slab's cell. A learned potential proposed the poses, r²SCAN+rVV10 relaxed the best, and the other functionals took its lowest structure, which they relaxed again on metals and left as it was elsewhere, so another form may be lower in them. Each value is for the lowest structure found in which the adsorbate stays whole, counted from the clean slab and the free adsorbate, and is negative for binding. A member that reacted in every start, or in effect in its lowest structure, is missing. Reactions weren't searched for and no barrier was calculated, so a member with no remark on a lower product may be only metastable too. Members can also differ in their cell, as each one's coverage shows, and unlike surfaces in their slab's thickness and in how fully they're ended."], "members": [{"member": "N", "note": "0.7 per nm²; N bonded to the surface's B at 1.51 Å; its class is unchecked against measurements", "r²SCAN+rVV10": -0.22, "rev-vdW-DF2": -0.53, "RPBE-D3": -0.42, "HSE06-D3": -0.25, "ωB97M-V": -0.08}, {"member": "NH2", "note": "0.7 per nm²; no bond to the surface; its class is unchecked against measurements", "r²SCAN+rVV10": -0.16, "rev-vdW-DF2": -0.16, "RPBE-D3": -0.15, "HSE06-D3": -0.13, "ωB97M-V": -0.15}, {"member": "NH3", "note": "0.7 per nm²; no bond to the surface; its class is unchecked against measurements", "r²SCAN+rVV10": -0.15, "rev-vdW-DF2": -0.13, "RPBE-D3": -0.13, "HSE06-D3": -0.13, "ωB97M-V": -0.15}], "agreement": {"margin": 0.05, "all methods": {"on_each_member's_sign": {"agree": 3, "disagree": 0}, "on_each_pair's_order": {"agree": 0, "disagree": 2, "too_close_to_tell": 1}}, "rev-vdW-DF2 against r²SCAN+rVV10": {"on_each_member's_sign": {"agree": 3, "disagree": 0}, "on_each_pair's_order": {"agree": 2, "disagree": 0, "too_close_to_tell": 1}, "mean_difference": -0.0967, "mean_absolute_difference_as_percent_of_the_mean_size": 62.3, "mean_absolute_difference_in_changes_between_members_as_percent_of_their_mean_size": null}, "RPBE-D3 against r²SCAN+rVV10": {"on_each_member's_sign": {"agree": 3, "disagree": 0}, "on_each_pair's_order": {"agree": 2, "disagree": 0, "too_close_to_tell": 1}, "mean_difference": -0.0567, "mean_absolute_difference_as_percent_of_the_mean_size": 43.4, "mean_absolute_difference_in_changes_between_members_as_percent_of_their_mean_size": null}, "HSE06-D3 against r²SCAN+rVV10": {"on_each_member's_sign": {"agree": 3, "disagree": 0}, "on_each_pair's_order": {"agree": 2, "disagree": 0, "too_close_to_tell": 1}, "mean_difference": 0.00667, "mean_absolute_difference_as_percent_of_the_mean_size": 15.1, "mean_absolute_difference_in_changes_between_members_as_percent_of_their_mean_size": null}, "ωB97M-V against r²SCAN+rVV10": {"on_each_member's_sign": {"agree": 3, "disagree": 0}, "on_each_pair's_order": {"agree": 0, "disagree": 2, "too_close_to_tell": 1}, "mean_difference": 0.05, "mean_absolute_difference_as_percent_of_the_mean_size": 28.3, "mean_absolute_difference_in_changes_between_members_as_percent_of_their_mean_size": null}}}]}